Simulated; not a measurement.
{"material": "P2/c MgWO₄(110) on Fd-3m Gd₂Ti₂O₇(110)", "family": "junctions of semiconductors and insulators", "design": {"substrate": "Gd2Ti2O7", "film": "MgWO4", "fit": 1}, "method": "One abrupt interface between two stoichiometric slabs in vacuum, at 0 K, with the film strained to the substrate. Indices are on the axes of each space group's standard setting. Each crystal was relaxed beforehand in r²SCAN+rVV10 in VASP. The learned potential PET-MAD ranked its faces and endings, and with D3 chose the arrangement, and but for magnetic metals and some other magnets set the film's thinning and inner displacements and each slab's far face, which DFT holds as they are. r²SCAN+rVV10 in our DFT code (PAW, 480 eV, dipole correction) relaxed up to 6 Å on each side of the interface, and the same atoms of each slab alone, for up to three pairs of endings. The values are those of the pair with the highest work of separation less the cost of its two cuts, which is the potential's less what the bare slabs gain in DFT. Band edges are those of the unstrained bulk crystals in HSE06, plus any spin–orbit shift from r²SCAN in VASP, lined up by the atoms' potentials in each slab's middle, and followed to the interface along any field there.", "check_against_measurements": {"summary": "The valence offsets were compared with published measurements on 103 pairs, whatever face was measured, and the conduction offsets on 40, many of them derived from measured gaps. They were 0.91 and 0.93 eV off (root mean square). Half of the valence offsets were within 0.38 eV, but 19 missed by over 1 eV, and the worst by 3.9 eV. Sorted afterwards, those with a face that is said to be made neutral by a partly filled plane, or with a warning of a field, did no better than predicting no change, and those with a gap of over 6 eV were about 1.2 eV off. The work and the dipole are unchecked. About a fifth of the library was added after this comparison: most of its magnets, ordered alloys and semimetals, every crystal of over 24 atoms, and those with Pr, Nd or a noble gas.", "properties": {"valence offset": {"bar": "missed, with a mean error in a change of 0.92 eV, against a bar of 0.35 and 1.76 for predicting no change", "least_change_taken_as_resolved": "0.95 eV"}, "conduction offset": {"bar": "missed, with a mean error in a change of 0.70 eV, against a bar of 0.35 and 1.42 for predicting no change", "least_change_taken_as_resolved": "0.95 eV"}}}, "known_limit": "Where our DFT code holds a lanthanide's 4f shell in the core, it uses pslibrary's PAW files with an added f projector. That projector was set by agreement with VASP, so a repeat in VASP isn't wholly independent.", "warnings": ["The 4f electrons of Gd are held in the core, as for a trivalent atom, by pslibrary's PAW files with an added f projector that was set by agreement with VASP.", "Nothing tests how far the two crystals would react in time, or whether this interface could be grown. Other faces, endings or oxygen contents can give very different values."], "caution": "Some of these results are doubtful; see the notes after them.", "substrate": {"formula": "Gd2Ti2O7", "space_group": "Fd-3m", "lattice_lengths_A": [10.132, 10.132, 10.132], "face": "(110)", "cells_in_the_ending": 1, "outer_planes_before_relaxing": "O₂, GdTi at 0.3 Å, O₂ at 0.7 Å, Gd₂Ti₂O₆ at 2.1 Å (the cut goes through a plane of O₄, and leaves it partly filled, with O₂)", "on_the_relaxed_bare_face": "each element's outermost atom lies at a depth of 0.0 Å for O, 0.3 Å for Gd and 0.4 Å for Ti", "hse06_gap_eV": 4.49, "r2scan_rvv10_gap_without_spin_orbit_coupling_eV": 3.29, "spin_orbit_coupling_included": true, "bare_ionisation_energy_eV": 6.95, "bare_electron_affinity_eV": 2.46}, "film": {"formula": "MgWO4", "space_group": "P2/c", "lattice_lengths_A": [4.658, 5.651, 4.908], "face": "(110)", "cells_in_the_ending": 1, "outer_planes_before_relaxing": "MgWO₂, O₂ at 0.8 Å, O₂ at 2.0 Å, MgWO₂ at 2.7 Å", "on_the_relaxed_bare_face": "each element's outermost atom lies at a depth of 0.0 Å for O, 0.7 Å for Mg and 0.8 Å for W", "note": "The lattice lengths are the unstrained crystal's, and the bare levels the strained film's.", "hse06_gap_eV": 4.81, "r2scan_rvv10_gap_without_spin_orbit_coupling_eV": 3.78, "spin_orbit_coupling_included": true, "bare_ionisation_energy_eV": 8.38, "bare_electron_affinity_eV": 3.56}, "fit": "2 cells of MgWO₄(110) on 1 of Gd₂Ti₂O₇(110), with [1-10] along [1-10], in 72.6 Å² and 276 atoms; the film is strained by +3.2% and −2.2% in the plane and +0.0% along its normal", "values": {"valence_offset_eV": -0.22, "conduction_offset_eV": 0.1, "work_of_separation_J_per_m2": 1.04, "shortest_distance_across_A": 1.79, "interface_dipole_eV": 1.21, "alignment": "between types I and II, as the two conduction edges are nearly level"}, "standard_errors": {}, "definitions": {"valence_offset_eV": "The film's valence edge less the substrate's.", "conduction_offset_eV": "The film's conduction edge less the substrate's.", "work_of_separation_J_per_m2": "The energy to part the interface into two relaxed slabs, with the film still strained.", "shortest_distance_across_A": "The shortest distance between an atom of the substrate and one of the film.", "interface_dipole_eV": "How far joining raises the film's levels against the substrate's, from where a common vacuum level puts them."}, "search": ["the learned potential PET-MAD, with D3's dispersion, relaxed 32 placings of 2 pairs of endings, and has a work of separation of 1.10 J/m² for this one", "Gd₂Ti₂O₇ ends, before relaxing and in one cell of its face, in O₂, GdTi at 0.3 Å, O₂ at 0.7 Å, Gd₂Ti₂O₆ at 2.1 Å (the cut goes through a plane of O₄, and leaves it partly filled, with O₂)", "MgWO₄ ends, before relaxing and in one cell of its face, in MgWO₂, O₂ at 0.8 Å, O₂ at 2.0 Å, MgWO₂ at 2.7 Å", "the potential has no spin, and was given Y in place of Gd"], "other_endings": ["in the same DFT with MgWO₄ ending in O, O at 1.1 Å, MgWO₂ at 1.8 Å, MgWO₂ at 2.8 Å (the cut goes through a plane of O₂, and leaves it partly filled, with O), which ranks 0.40 J/m² behind: valence offset −1.04 eV, conduction offset −0.72 eV, dipole +1.60 eV and work of separation 0.78 J/m², with a bare ionisation energy of 9.59 eV for MgWO₄ and Mg–O nearest across (its joined cell's furthest atom, of Gd, moved 0.56 Å)"], "bonding": "shortest distance across 1.79 Å (W–O, the film's atom first); contacts within 1.17 times their covalent radii and 0.7 Å of both atoms' shortest: W–O 1.4 per nm² at 1.79 Å, O–Ti 1.4 per nm² at 1.81 Å, Mg–O 2.8 per nm² at 1.99–2.17 Å, O–Gd 2.8 per nm² at 2.29–2.36 Å", "structure": {"cell_A": [[7.165, 0.0, 0.0], [0.0, 10.132, 0.0], [0.0, 0.0, 57.6]], "symbols": "O O Gd Ti O O Gd Gd Ti Ti O O O O O O O O O O Gd Gd Ti Ti O O O O Gd Gd Ti Ti O O O O O O O O O O Gd Gd Ti Ti O O O O Gd Gd Ti Ti O O O O O O O O O O Gd Gd Ti Ti O O O O Gd Gd Ti Ti O O O O O O O O O O Gd Gd Ti Ti O O O O Gd Gd Ti Ti O O O O O O O O O O Gd Gd Ti Ti O O O O Gd Gd Ti Ti O O O O O O O O Gd Ti O O O O Mg W O O O O W Mg O O O O Mg W O O O O W Mg O O O O Mg W O O O O W Mg O O O O Mg W O O O O W Mg O O O O Mg W O O O O W Mg O O O O Mg W O O O O W Mg O O O O Mg W O O O O W Mg O O O O Mg W O O O O W Mg O O O O Mg W O O O O W Mg O O O O Mg W O O O O W Mg O O O O Mg W O O O O W Mg O O O O Mg W O O O O W Mg O O", "substrate_atoms": 132, "positions_from_the_learned_potential_A": [[2.02, 7.67, 6.69], [5.14, 7.67, 6.69], [7.16, 9.12, 7.01], [3.58, 8.65, 7.04], [5.0, 0.04, 7.22], [2.17, 0.04, 7.22], [5.36, 6.44, 8.66], [1.81, 6.44, 8.66], [5.28, 1.11, 8.72], [1.88, 1.1, 8.72], [7.16, 7.86, 8.69], [3.58, 5.24, 8.63], [3.58, 1.97, 8.63], [0.0, 0.84, 8.35], [3.58, 8.11, 8.75], [7.16, 4.92, 8.56], [5.14, 10.13, 10.15], [5.71, 2.63, 9.94], [1.45, 2.63, 9.94], [2.02, 10.12, 10.15], [3.58, 3.73, 10.14], [0.0, 8.75, 10.64], [3.58, 8.81, 10.61], [0.0, 3.93, 10.12], [2.13, 7.63, 10.8], [1.45, 5.11, 10.75], [5.72, 5.11, 10.75], [5.04, 7.63, 10.8], [1.73, 1.42, 12.21], [5.43, 1.41, 12.21], [1.81, 6.25, 12.23], [5.38, 6.26, 12.23], [3.58, 2.61, 12.14], [7.16, 0.07, 12.26], [7.16, 7.16, 12.24], [3.58, 5.59, 12.26], [7.16, 3.01, 12.2], [3.58, 9.74, 12.2], [1.46, 5.07, 13.66], [2.12, 7.6, 13.66], [5.04, 7.6, 13.66], [5.7, 5.07, 13.66], [0.0, 8.87, 13.99], [3.58, 3.8, 13.99], [0.0, 3.8, 13.99], [3.58, 8.87, 13.99], [5.7, 2.53, 14.32], [5.04, 0.0, 14.32], [2.12, 0.0, 14.32], [1.46, 2.53, 14.32], [5.37, 6.33, 15.78], [1.79, 6.33, 15.78], [5.37, 1.27, 15.78], [1.79, 1.27, 15.78], [0.0, 7.6, 15.78], [3.58, 5.07, 15.78], [3.58, 2.07, 15.78], [0.0, 0.47, 15.78], [3.58, 8.07, 15.78], [0.0, 4.6, 15.78], [5.04, 0.0, 17.24], [5.7, 2.53, 17.24], [1.46, 2.53, 17.24], [2.12, 0.0, 17.24], [3.58, 3.8, 17.57], [0.0, 8.87, 17.57], [3.58, 8.87, 17.57], [0.0, 3.8, 17.57], [2.12, 7.6, 17.9], [1.46, 5.07, 17.9], [5.7, 5.07, 17.9], [5.04, 7.6, 17.9], [1.79, 1.27, 19.36], [5.37, 1.27, 19.36], [1.79, 6.33, 19.36], [5.37, 6.33, 19.36], [3.58, 2.53, 19.36], [0.0, 0.0, 19.36], [0.0, 7.13, 19.36], [3.58, 5.53, 19.36], [0.0, 3.0, 19.36], [3.58, 9.66, 19.36], [1.46, 5.07, 20.82], [2.12, 7.6, 20.82], [5.04, 7.6, 20.82], [5.7, 5.07, 20.82], [0.0, 8.87, 21.15], [3.58, 3.8, 21.15], [0.0, 3.8, 21.15], [3.58, 8.87, 21.15], [5.7, 2.53, 21.48], [5.04, 0.0, 21.48], [2.12, 0.0, 21.48], [1.46, 2.53, 21.48], [5.28, 6.49, 22.93], [1.8, 6.4, 22.85], [5.4, 1.21, 22.89], [1.81, 1.21, 22.91], [7.15, 7.63, 22.96], [3.57, 5.1, 22.91], [3.59, 2.11, 22.94], [0.0, 0.52, 22.89], [3.57, 8.06, 22.92], [0.05, 4.57, 22.97], [5.06, 0.02, 24.38], [5.74, 2.54, 24.35], [1.49, 2.53, 24.47], [2.17, 0.0, 24.28], [3.63, 3.7, 24.6], [0.03, 8.85, 24.9], [3.59, 9.0, 24.93], [0.0, 3.69, 24.64], [2.09, 7.68, 25.1], [1.52, 5.03, 25.04], [5.62, 5.05, 24.95], [5.03, 7.66, 25.11], [1.84, 1.45, 26.53], [5.38, 1.23, 26.41], [1.7, 6.28, 26.3], [5.45, 6.18, 26.33], [3.74, 2.81, 26.54], [0.12, 0.18, 26.41], [7.13, 7.06, 26.43], [3.57, 5.92, 26.6], [7.05, 3.07, 26.58], [3.52, 9.94, 26.49], [1.38, 5.44, 28.04], [5.7, 5.01, 27.86], [3.44, 4.35, 28.26], [0.08, 3.89, 28.26], [5.31, 0.9, 28.58], [1.75, 2.82, 28.37], [2.48, 9.84, 50.84], [6.49, 9.31, 50.91], [4.48, 9.61, 50.25], [0.93, 9.3, 50.1], [1.3, 7.63, 49.69], [5.1, 6.3, 49.62], [0.64, 0.06, 48.57], [4.15, 8.57, 48.54], [5.02, 6.97, 48.0], [1.39, 6.9, 47.85], [6.64, 7.7, 47.71], [3.19, 6.02, 47.67], [5.39, 0.29, 46.96], [1.96, 8.71, 46.87], [7.16, 9.45, 46.7], [3.56, 9.49, 46.62], [4.46, 7.92, 46.14], [0.88, 6.16, 45.97], [3.41, 0.09, 45.0], [7.01, 8.5, 44.87], [0.77, 6.92, 44.36], [4.3, 6.94, 44.31], [2.37, 7.69, 44.13], [6.08, 5.97, 44.09], [1.1, 0.29, 43.31], [4.81, 8.69, 43.27], [2.87, 9.44, 43.09], [6.41, 9.46, 43.04], [0.17, 7.89, 42.53], [3.76, 6.16, 42.4], [6.31, 0.06, 41.41], [2.75, 8.48, 41.28], [3.67, 6.9, 40.77], [0.04, 6.92, 40.72], [5.27, 7.67, 40.53], [1.81, 5.95, 40.5], [4.0, 0.26, 39.71], [0.54, 8.67, 39.68], [5.77, 9.42, 39.49], [2.14, 9.44, 39.44], [3.07, 7.86, 38.93], [6.66, 6.14, 38.81], [2.05, 0.04, 37.81], [5.64, 8.46, 37.68], [6.57, 6.88, 37.18], [2.94, 6.9, 37.13], [1.01, 7.65, 36.94], [4.71, 5.93, 36.9], [6.9, 0.24, 36.12], [3.44, 8.65, 36.09], [1.51, 9.4, 35.9], [5.04, 9.42, 35.85], [5.96, 7.84, 35.34], [2.4, 6.12, 35.21], [4.93, 0.07, 34.25], [1.35, 8.4, 34.06], [2.26, 6.85, 33.59], [5.81, 6.88, 33.54], [3.86, 7.63, 33.34], [0.41, 5.93, 33.29], [2.59, 0.17, 32.56], [6.35, 8.62, 32.49], [4.43, 9.48, 32.43], [0.79, 9.37, 32.14], [1.65, 7.8, 31.59], [5.23, 6.09, 31.67], [0.58, 0.01, 30.58], [4.38, 8.69, 30.63], [4.96, 7.1, 30.22], [1.32, 6.68, 29.78], [6.53, 7.29, 29.42], [3.49, 6.4, 29.4], [2.48, 4.78, 50.84], [6.49, 4.25, 50.91], [4.48, 4.55, 50.25], [0.93, 4.23, 50.1], [1.3, 2.57, 49.69], [5.1, 1.24, 49.62], [0.64, 5.12, 48.57], [4.15, 3.51, 48.54], [5.02, 1.9, 48.0], [1.39, 1.83, 47.85], [6.64, 2.63, 47.71], [3.19, 0.95, 47.67], [5.39, 5.36, 46.96], [1.96, 3.64, 46.87], [7.16, 4.38, 46.7], [3.56, 4.43, 46.62], [4.46, 2.85, 46.14], [0.88, 1.09, 45.97], [3.41, 5.15, 45.0], [7.01, 3.43, 44.87], [0.77, 1.86, 44.36], [4.3, 1.87, 44.31], [2.37, 2.63, 44.13], [6.08, 0.9, 44.09], [1.1, 5.35, 43.31], [4.81, 3.62, 43.27], [2.87, 4.38, 43.09], [6.41, 4.4, 43.04], [0.17, 2.82, 42.53], [3.76, 1.1, 42.4], [6.31, 5.13, 41.41], [2.75, 3.41, 41.28], [3.67, 1.83, 40.77], [0.04, 1.85, 40.72], [5.27, 2.6, 40.53], [1.81, 0.88, 40.5], [4.0, 5.33, 39.71], [0.54, 3.6, 39.68], [5.77, 4.36, 39.49], [2.14, 4.38, 39.44], [3.07, 2.8, 38.93], [6.66, 1.07, 38.81], [2.05, 5.11, 37.81], [5.64, 3.39, 37.68], [6.57, 1.81, 37.18], [2.94, 1.83, 37.13], [1.01, 2.58, 36.94], [4.71, 0.86, 36.9], [6.9, 5.31, 36.12], [3.44, 3.58, 36.09], [1.51, 4.33, 35.9], [5.04, 4.35, 35.85], [5.96, 2.78, 35.34], [2.4, 1.05, 35.21], [4.91, 5.09, 34.23], [1.32, 3.37, 34.1], [2.21, 1.78, 33.59], [5.82, 1.84, 33.5], [3.82, 2.53, 33.27], [0.42, 0.86, 33.26], [2.6, 5.28, 32.51], [6.28, 3.6, 32.48], [4.35, 4.29, 32.23], [0.74, 4.34, 32.24], [1.63, 2.77, 31.75], [5.33, 1.04, 31.62], [0.66, 5.02, 30.61], [4.21, 3.51, 30.25], [4.75, 1.72, 30.06], [1.25, 1.82, 30.02], [6.63, 2.79, 29.55], [3.11, 1.1, 29.96]], "relaxed_positions_A": [[2.02, 7.67, 6.69], [5.14, 7.67, 6.69], [7.16, 9.12, 7.01], [3.58, 8.65, 7.04], [5.0, 0.04, 7.22], [2.17, 0.04, 7.22], [5.36, 6.44, 8.66], [1.81, 6.44, 8.66], [5.28, 1.11, 8.72], [1.88, 1.1, 8.72], [7.16, 7.86, 8.69], [3.58, 5.24, 8.63], [3.58, 1.97, 8.63], [0.0, 0.84, 8.35], [3.58, 8.11, 8.75], [7.16, 4.92, 8.56], [5.14, 10.13, 10.15], [5.71, 2.63, 9.94], [1.45, 2.63, 9.94], [2.02, 10.12, 10.15], [3.58, 3.73, 10.14], [0.0, 8.75, 10.64], [3.58, 8.81, 10.61], [0.0, 3.93, 10.12], [2.13, 7.63, 10.8], [1.45, 5.11, 10.75], [5.72, 5.11, 10.75], [5.04, 7.63, 10.8], [1.73, 1.42, 12.21], [5.43, 1.41, 12.21], [1.81, 6.25, 12.23], [5.38, 6.26, 12.23], [3.58, 2.61, 12.14], [7.16, 0.07, 12.26], [7.16, 7.16, 12.24], [3.58, 5.59, 12.26], [7.16, 3.01, 12.2], [3.58, 9.74, 12.2], [1.46, 5.07, 13.66], [2.12, 7.6, 13.66], [5.04, 7.6, 13.66], [5.7, 5.07, 13.66], [0.0, 8.87, 13.99], [3.58, 3.8, 13.99], [0.0, 3.8, 13.99], [3.58, 8.87, 13.99], [5.7, 2.53, 14.32], [5.04, 0.0, 14.32], [2.12, 0.0, 14.32], [1.46, 2.53, 14.32], [5.37, 6.33, 15.78], [1.79, 6.33, 15.78], [5.37, 1.27, 15.78], [1.79, 1.27, 15.78], [0.0, 7.6, 15.78], [3.58, 5.07, 15.78], [3.58, 2.07, 15.78], [0.0, 0.47, 15.78], [3.58, 8.07, 15.78], [0.0, 4.6, 15.78], [5.04, 0.0, 17.24], [5.7, 2.53, 17.24], [1.46, 2.53, 17.24], [2.12, 0.0, 17.24], [3.58, 3.8, 17.57], [0.0, 8.87, 17.57], [3.58, 8.87, 17.57], [0.0, 3.8, 17.57], [2.12, 7.6, 17.9], [1.46, 5.07, 17.9], [5.7, 5.07, 17.9], [5.04, 7.6, 17.9], [1.79, 1.27, 19.36], [5.37, 1.27, 19.36], [1.79, 6.33, 19.36], [5.37, 6.33, 19.36], [3.58, 2.53, 19.36], [0.0, 0.0, 19.36], [0.0, 7.13, 19.36], [3.58, 5.53, 19.36], [0.0, 3.0, 19.36], [3.58, 9.66, 19.36], [1.46, 5.07, 20.82], [2.12, 7.6, 20.82], [5.04, 7.6, 20.82], [5.7, 5.07, 20.82], [0.0, 8.87, 21.15], [3.58, 3.8, 21.15], [0.0, 3.8, 21.15], [3.58, 8.87, 21.15], [5.7, 2.53, 21.48], [5.04, 0.0, 21.48], [2.12, 0.0, 21.48], [1.46, 2.53, 21.48], [5.3, 6.47, 22.94], [1.81, 6.4, 22.88], [5.39, 1.22, 22.9], [1.81, 1.21, 22.93], [7.16, 7.64, 22.98], [3.58, 5.09, 22.94], [3.58, 2.09, 22.96], [0.0, 0.54, 22.9], [3.58, 8.07, 22.92], [0.03, 4.54, 22.97], [5.07, -0.0, 24.39], [5.73, 2.53, 24.37], [1.48, 2.51, 24.5], [2.15, -0.02, 24.29], [3.62, 3.72, 24.67], [0.03, 8.85, 24.92], [3.59, 8.99, 24.93], [-0.0, 3.67, 24.67], [2.11, 7.66, 25.11], [1.5, 5.02, 25.03], [5.66, 5.04, 24.99], [5.02, 7.64, 25.13], [1.83, 1.44, 26.6], [5.37, 1.2, 26.46], [1.7, 6.26, 26.31], [5.45, 6.18, 26.36], [3.75, 2.8, 26.64], [0.12, 0.15, 26.5], [7.14, 7.05, 26.42], [3.56, 5.81, 26.53], [7.05, 3.09, 26.6], [3.51, 9.91, 26.5], [1.37, 5.46, 28.06], [5.7, 5.04, 27.9], [3.43, 4.34, 28.33], [0.07, 3.91, 28.3], [5.33, 0.84, 28.64], [1.71, 2.84, 28.44], [2.46, 9.86, 50.86], [6.47, 9.33, 50.94], [4.46, 9.63, 50.28], [0.91, 9.31, 50.12], [1.28, 7.65, 49.71], [5.08, 6.32, 49.65], [0.61, 0.07, 48.59], [4.13, 8.59, 48.56], [5.0, 6.98, 48.02], [1.37, 6.91, 47.87], [6.61, 7.71, 47.73], [3.17, 6.03, 47.69], [5.37, 0.3, 46.98], [1.94, 8.72, 46.9], [7.14, 9.46, 46.72], [3.53, 9.51, 46.65], [4.44, 7.93, 46.16], [0.86, 6.17, 46.0], [3.39, 0.1, 45.02], [6.99, 8.51, 44.9], [0.75, 6.93, 44.39], [4.28, 6.95, 44.34], [2.35, 7.71, 44.15], [6.05, 5.98, 44.12], [1.08, 0.3, 43.33], [4.78, 8.7, 43.3], [2.85, 9.46, 43.11], [6.39, 9.48, 43.06], [0.14, 7.9, 42.55], [3.74, 6.18, 42.42], [6.29, 0.08, 41.43], [2.72, 8.49, 41.3], [3.65, 6.91, 40.8], [0.02, 6.93, 40.74], [5.25, 7.68, 40.56], [1.79, 5.96, 40.52], [3.98, 0.28, 39.74], [0.52, 8.68, 39.7], [5.75, 9.43, 39.52], [2.12, 9.46, 39.47], [3.04, 7.88, 38.96], [6.64, 6.15, 38.83], [2.02, 0.06, 37.84], [5.62, 8.47, 37.71], [6.54, 6.89, 37.2], [2.91, 6.91, 37.15], [0.98, 7.66, 36.96], [4.69, 5.94, 36.93], [6.88, 0.26, 36.14], [3.42, 8.66, 36.11], [1.48, 9.41, 35.92], [5.02, 9.43, 35.87], [5.94, 7.86, 35.36], [2.37, 6.13, 35.24], [4.91, 0.08, 34.28], [1.33, 8.42, 34.09], [2.24, 6.86, 33.61], [5.79, 6.89, 33.56], [3.84, 7.64, 33.37], [0.39, 5.93, 33.31], [2.58, 0.19, 32.58], [6.33, 8.62, 32.52], [4.4, 9.48, 32.46], [0.77, 9.39, 32.19], [1.64, 7.8, 31.64], [5.21, 6.11, 31.66], [0.58, 0.01, 30.63], [4.37, 8.71, 30.66], [4.96, 7.14, 30.22], [1.3, 6.72, 29.82], [6.54, 7.33, 29.42], [3.49, 6.46, 29.37], [2.46, 4.79, 50.86], [6.47, 4.26, 50.94], [4.46, 4.56, 50.28], [0.91, 4.24, 50.12], [1.28, 2.58, 49.71], [5.08, 1.25, 49.65], [0.61, 5.14, 48.59], [4.13, 3.52, 48.56], [5.0, 1.91, 48.02], [1.37, 1.84, 47.87], [6.61, 2.64, 47.73], [3.17, 0.96, 47.69], [5.37, 5.37, 46.98], [1.94, 3.65, 46.9], [7.14, 4.39, 46.72], [3.53, 4.44, 46.65], [4.44, 2.86, 46.16], [0.86, 1.1, 46.0], [3.39, 5.17, 45.02], [6.99, 3.45, 44.9], [0.75, 1.87, 44.39], [4.28, 1.89, 44.34], [2.35, 2.64, 44.15], [6.05, 0.92, 44.12], [1.08, 5.36, 43.33], [4.78, 3.64, 43.3], [2.85, 4.39, 43.11], [6.39, 4.41, 43.06], [0.14, 2.83, 42.55], [3.74, 1.11, 42.42], [6.29, 5.14, 41.43], [2.72, 3.42, 41.3], [3.65, 1.85, 40.8], [0.02, 1.87, 40.74], [5.25, 2.62, 40.56], [1.79, 0.89, 40.52], [3.98, 5.34, 39.74], [0.52, 3.62, 39.7], [5.75, 4.37, 39.52], [2.12, 4.39, 39.47], [3.04, 2.81, 38.96], [6.64, 1.09, 38.83], [2.02, 5.12, 37.84], [5.62, 3.4, 37.71], [6.54, 1.82, 37.2], [2.91, 1.84, 37.15], [0.98, 2.6, 36.96], [4.69, 0.87, 36.93], [6.88, 5.32, 36.14], [3.42, 3.59, 36.11], [1.48, 4.35, 35.92], [5.02, 4.37, 35.87], [5.94, 2.79, 35.36], [2.37, 1.07, 35.24], [4.89, 5.1, 34.25], [1.3, 3.39, 34.12], [2.2, 1.79, 33.62], [5.8, 1.85, 33.54], [3.82, 2.55, 33.32], [0.4, 0.86, 33.3], [2.59, 5.29, 32.53], [6.27, 3.61, 32.49], [4.34, 4.31, 32.26], [0.72, 4.35, 32.27], [1.63, 2.77, 31.78], [5.31, 1.03, 31.66], [0.66, 5.02, 30.62], [4.21, 3.5, 30.32], [4.76, 1.71, 30.1], [1.23, 1.82, 30.08], [6.58, 2.79, 29.57], [3.1, 1.12, 29.95]], "largest_force_eV_per_A": 0.012}, "notes_on_the_results": {"warnings": ["Gd₂Ti₂O₇'s bare levels, and so the dipole, are those of its partly filled plane, and may be far from a real surface's. So may the line-up, where the crystals hardly bond.", "The joined cell has rearranged, moving an atom of O in Gd₂Ti₂O₇ by 1.7 Å, and another search could end elsewhere.", "The crystals have begun to react or mix, and the values include that. These atoms have lost at least half of their shortest bonds to their own crystal, and are bonded to the other: 1 O of Gd₂Ti₂O₇ (from Ti to W)."]}, "run_times": ["structure search with the learned potential PET-MAD and D3 (276 atoms): 1,244 s on 16 vCPUs (AMD EPYC).", "r²SCAN+rVV10 potentials and edges of a bulk crystal in our DFT code (22 atoms): 9 s on 16 vCPUs (AMD EPYC).", "HSE06 band edges of a bulk crystal in our DFT code (22 atoms): 91 s on 60 vCPUs (AMD EPYC).", "r²SCAN+rVV10 potentials and edges of a bulk crystal in our DFT code (12 atoms): 5 s on 16 vCPUs (AMD EPYC).", "HSE06 band edges of a bulk crystal in our DFT code (12 atoms): 13 s on 16 vCPUs (AMD EPYC).", "r²SCAN+rVV10 relaxation of a slab in our DFT code, 5 runs (132 to 276 atoms): 854 to 7,393 s each on 16 vCPUs (Intel Xeon).", "r²SCAN+rVV10 single point of a slab in our DFT code, 3 runs (132 to 276 atoms): 258 to 4,305 s each on 16 vCPUs (AMD EPYC, Intel Xeon).", "r²SCAN+rVV10 relaxation of a slab in our DFT code, 2 runs (144 atoms): 59 to 149 s each on 16 vCPUs (AMD EPYC, Intel Xeon).", "r²SCAN+rVV10 single point of a slab in our DFT code, 2 runs (144 atoms): 108 to 160 s each on 16 vCPUs (Intel Xeon)."]}